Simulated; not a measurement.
{"series": "Substitutional Sc at the 1/2⟨111⟩ edge dislocation in bcc elements", "what_changes": "the host", "about": "These values are gathered from the members' own records, and the series may have further members that aren't given here. A pair of members is compared in the methods that have both. The methods disagree on it if two put it in opposite orders, each by more than any stated margin, and it's otherwise too close to tell if one is within that margin. Signs are counted likewise. A percentage is null where the mean size is within the margin. Agreement between methods doesn't show that they're right.", "quantities": [{"quantity": "the binding energy at the best place found, in eV (positive for attraction)", "methods_and_checks": ["Plane-wave PAW DFT, on periodic arrays of dislocations 1 to 4 nm apart. PBEsol relaxed the structures, or RPBE those of Fe, Co and Ni, and the other methods are single points. This kind of calculation narrowly missed its check against measurements. r²SCAN gave 9 of 13 bindings within a factor of 1.5 (median error 18%), while H in Al, N in Fe, O in Ta and Ag in Al were 36 to 70% too weak. Differences between like cases had 13 of 16 signs right, but a median error of 53%, where 50% was allowed. That covers only the hosts Al, Fe, Ni, Cu, Ag, Ta and W."], "members": [{"member": "Nb", "PBEsol": 0.63, "r²SCAN": 0.63, "RPBE": 0.62}, {"member": "Mo", "PBEsol": 0.81, "r²SCAN": 0.9, "RPBE": 0.84}, {"member": "Ta", "PBEsol": 0.68, "r²SCAN": 0.67, "RPBE": 0.65}, {"member": "W", "PBEsol": 1.0, "r²SCAN": 1.24, "RPBE": 1.09}], "agreement": {"margin": 0.03, "all methods": {"on_each_member's_sign": {"agree": 4, "disagree": 0}, "on_each_pair's_order": {"agree": 5, "disagree": 0, "too_close_to_tell": 1}}, "r²SCAN against PBEsol": {"on_each_member's_sign": {"agree": 4, "disagree": 0}, "on_each_pair's_order": {"agree": 6, "disagree": 0}, "mean_difference": 0.08, "mean_absolute_difference_as_percent_of_the_mean_size": 10.9, "mean_absolute_difference_in_changes_between_members_as_percent_of_their_mean_size": 67.7}, "RPBE against PBEsol": {"on_each_member's_sign": {"agree": 4, "disagree": 0}, "on_each_pair's_order": {"agree": 5, "disagree": 0, "too_close_to_tell": 1}, "mean_difference": 0.02, "mean_absolute_difference_as_percent_of_the_mean_size": 5.1, "mean_absolute_difference_in_changes_between_members_as_percent_of_their_mean_size": 32.3}}}]}